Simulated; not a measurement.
{"material": "amorphous Si₅₅Y₃₇Mg₈ oxide", "family": "silicate, aluminate and oxynitride glasses", "design": {"Al": 0, "Mg": 8, "Sr": 0, "La": 0, "Y": 37, "Sc": 0, "Ta": 0, "Ti": 0, "nitrogen": 0}, "nominal_atomic_percent": {"Si": 20.11, "Y": 13.53, "Mg": 2.92, "O": 63.44}, "method": "One small cell of this glass, which a learned potential quenched from the melt. r²SCAN in the DFT code relaxed the atoms without spin, in a cell whose volume the potential had set, and HSE06 was run on the result. A gap lies between a cell's highest filled and lowest empty levels at Γ, so tail and defect states count. The formation energy is from the elements' crystals and O₂ and N₂ molecules, with no correction. The quench is many orders of magnitude faster than any real melt's, and the glass has no hydrogen or pores, so a deposited film may be denser or lighter. This composition may crystallise or unmix when it is really melted.", "check_against_measurements": "None of these values has been checked against measurements.", "atoms_in_the_cell": {"Mg": 2, "O": 49, "Si": 16, "Y": 10}, "shows_crystalline_order": false, "formation_energy_ev_per_atom": -3.245, "r2scan_gap_ev": 4.535, "hse06_gap_ev": 5.569, "relaxation": {"converged": true, "steps": 13, "energy_change_ev": -0.201, "largest_force_left_ev_per_angstrom": 0.041}, "structure_from_the_learned_potential": {"cubic_cell_side_angstrom": 10.167, "positions_angstrom": {"Mg": [[5.585, 2.201, 6.344], [1.135, 9.462, 4.117]], "O": [[2.237, 9.289, 2.363], [2.213, 3.25, 3.929], [9.193, 6.187, 2.132], [3.441, 6.756, 9.371], [4.059, 1.178, 8.739], [6.835, 3.112, 4.983], [5.87, 6.778, 6.102], [6.837, 5.534, 2.523], [1.154, 1.999, 5.935], [1.156, 7.593, 8.249], [9.615, 10.013, 8.329], [5.244, 7.78, 0.893], [5.639, 0.159, 1.246], [2.504, 2.792, 1.393], [2.783, 0.609, 4.355], [7.689, 2.142, 2.696], [5.703, 9.241, 8.945], [8.445, 5.954, 4.619], [5.866, 5.759, 9.359], [9.418, 4.364, 9.42], [4.437, 5.41, 1.393], [3.685, 2.556, 6.023], [8.431, 0.524, 5.888], [1.158, 4.674, 7.44], [1.549, 5.185, 2.248], [1.064, 1.789, 9.121], [0.216, 9.861, 0.585], [6.335, 3.312, 0.052], [3.062, 6.631, 5.876], [5.324, 3.341, 2.759], [0.437, 8.993, 5.959], [3.497, 8.895, 7.63], [2.543, 9.086, 9.958], [7.711, 8.751, 0.361], [10.136, 3.169, 2.535], [5.505, 0.245, 6.689], [7.575, 8.144, 3.351], [0.862, 7.285, 3.798], [8.996, 3.572, 6.736], [9.09, 6.01, 7.49], [4.729, 8.23, 4.442], [9.817, 0.405, 3.518], [0.869, 7.443, 1.065], [4.687, 5.58, 4.072], [6.105, 3.743, 7.533], [8.798, 1.512, 0.198], [5.783, 0.91, 3.999], [4.036, 3.802, 9.151], [8.26, 8.413, 7.045]], "Si": [[5.291, 5.008, 2.71], [9.326, 9.633, 6.722], [6.38, 2.361, 3.614], [4.708, 6.434, 0.14], [6.111, 9.05, 0.311], [9.75, 4.507, 7.849], [1.511, 8.943, 0.999], [0.639, 6.496, 2.416], [5.624, 4.151, 9.004], [2.641, 8.021, 8.711], [2.503, 2.059, 5.011], [1.556, 3.54, 2.45], [4.632, 10.026, 7.995], [10.039, 0.869, 9.57], [4.493, 6.783, 5.199], [7.986, 6.565, 3.213]], "Y": [[8.411, 0.075, 2.028], [4.363, 2.231, 0.543], [0.957, 6.719, 6.089], [9.168, 7.692, 8.997], [8.481, 3.55, 0.99], [4.264, 9.741, 3.078], [6.707, 8.942, 5.49], [7.334, 5.083, 6.236], [2.405, 2.866, 7.873], [9.415, 2.211, 4.768]]}}, "structure_relaxed_by_dft": {"cubic_cell_side_angstrom": 10.167, "positions_angstrom": {"Mg": [[5.498, 2.25, 6.274], [1.115, 9.422, 4.108]], "O": [[2.193, 9.412, 2.335], [1.698, 3.019, 4.136], [9.279, 6.276, 2.164], [3.487, 6.744, 9.285], [4.027, 1.198, 8.725], [6.786, 3.202, 4.953], [5.86, 6.871, 6.066], [6.861, 5.674, 2.548], [1.097, 1.779, 6.206], [1.18, 7.603, 8.238], [9.675, 10.068, 8.26], [5.236, 7.791, 0.829], [5.618, 0.157, 1.236], [2.666, 2.721, 1.703], [2.726, 0.529, 4.487], [7.716, 2.096, 2.733], [5.702, 9.301, 8.908], [8.487, 6.058, 4.646], [5.88, 5.728, 9.335], [9.423, 4.138, 9.298], [4.456, 5.452, 1.383], [3.567, 2.579, 6.054], [8.432, 0.55, 5.818], [1.142, 4.68, 7.386], [1.595, 5.11, 2.488], [1.152, 1.709, 9.348], [0.178, 9.604, 0.489], [6.341, 3.261, 10.143], [3.075, 6.675, 5.842], [5.418, 3.423, 2.682], [0.39, 8.968, 5.923], [3.491, 8.92, 7.603], [2.614, 9.061, 9.959], [7.677, 8.724, 0.325], [10.111, 3.162, 2.343], [5.45, 0.291, 6.647], [7.671, 8.239, 3.347], [0.933, 7.331, 3.826], [9.019, 3.673, 6.575], [9.054, 6.035, 7.564], [4.735, 8.258, 4.352], [9.88, 0.43, 3.478], [1.145, 7.315, 1.129], [4.701, 5.581, 4.076], [6.048, 3.773, 7.484], [8.816, 1.366, 0.22], [5.672, 1.041, 3.996], [4.015, 3.803, 9.2], [8.234, 8.493, 7.051]], "Si": [[5.342, 5.087, 2.693], [9.327, 9.684, 6.671], [6.395, 2.426, 3.595], [4.727, 6.431, 0.099], [6.09, 9.071, 0.275], [9.735, 4.522, 7.773], [1.575, 8.872, 0.992], [0.732, 6.473, 2.483], [5.6, 4.132, 8.975], [2.671, 8.027, 8.688], [2.362, 1.925, 5.192], [1.518, 3.464, 2.547], [4.609, 10.065, 7.971], [10.093, 0.768, 9.602], [4.497, 6.834, 5.149], [8.057, 6.649, 3.221]], "Y": [[8.415, 0.004, 2.08], [4.408, 2.214, 0.556], [0.964, 6.734, 6.076], [9.148, 7.811, 8.954], [8.488, 3.417, 0.879], [4.186, 9.847, 3.106], [6.686, 8.982, 5.497], [7.313, 5.113, 6.19], [2.339, 2.858, 7.96], [9.512, 2.231, 4.704]]}}, "run_times": ["a learned potential's quench at 7 K/ps in LAMMPS, 4 melts to a run, 4 runs (399 to 400 atoms): 3,776 to 4,305 s each on 4 vCPUs (AMD EPYC).", "a learned potential's quench of 6 small cells in LAMMPS (77 atoms): 213 s on 4 vCPUs (AMD EPYC).", "r²SCAN relaxation, 6 runs (77 to 82 atoms): 33 to 130 s each on 16 vCPUs (AMD EPYC, Intel Xeon).", "r²SCAN single point, 6 runs (77 to 82 atoms): 8 to 10 s each on 16 vCPUs (AMD EPYC).", "HSE06 single point, 6 runs (77 to 82 atoms): 19 to 24 s each on 16 vCPUs (AMD EPYC)."]}